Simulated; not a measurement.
{"series": "Substitutes for Zr, and its vacancy, at the prismatic ⟨a⟩ edge dislocation in Zr", "what_changes": "the defect", "about": "These values are gathered from the members' own records, and the series may have further members that aren't given here. A pair of members is compared in the methods that have both. The methods disagree on it if two put it in opposite orders, each by more than any stated margin, and it's otherwise too close to tell if one is within that margin. Signs are counted likewise. A percentage is null where the mean size is within the margin. Agreement between methods doesn't show that they're right.", "quantities": [{"quantity": "the binding energy at the best place found, in eV (positive for attraction)", "methods_and_checks": ["Plane-wave PAW DFT, on periodic arrays of dislocations 1 to 4 nm apart. PBEsol relaxed the structures, or RPBE those of Fe, Co and Ni, and the other methods are single points. This kind of calculation narrowly missed its check against measurements. r²SCAN gave 9 of 13 bindings within a factor of 1.5 (median error 18%), while H in Al, N in Fe, O in Ta and Ag in Al were 36 to 70% too weak. Differences between like cases had 13 of 16 signs right, but a median error of 53%, where 50% was allowed. That covers only the hosts Al, Fe, Ni, Cu, Ag, Ta and W."], "members": [{"member": "vacancy"}, {"member": "Mg", "PBEsol": 0.04, "r²SCAN": 0.14, "RPBE": 0.13}, {"member": "Al", "RPBE": 0.4}, {"member": "Si"}, {"member": "P"}, {"member": "S"}, {"member": "Ar"}, {"member": "Sc", "note": "Its record lists doubts.", "PBEsol": 0.0, "r²SCAN": 0.0, "RPBE": 0.01}, {"member": "Ti", "PBEsol": 0.17}, {"member": "V", "r²SCAN": 0.7}, {"member": "Cr", "note": "Its record lists doubts.", "r²SCAN": 0.2}, {"member": "Mn", "note": "Its record lists doubts.", "r²SCAN": -0.13}, {"member": "Fe", "note": "Its record lists doubts."}, {"member": "Co"}, {"member": "Ni"}, {"member": "Cu"}, {"member": "Zn"}, {"member": "Ga"}, {"member": "Ge"}, {"member": "Y", "PBEsol": 0.3}, {"member": "Nb"}, {"member": "Mo"}, {"member": "Ru"}, {"member": "Pd"}, {"member": "Ag"}, {"member": "In", "PBEsol": 0.18, "r²SCAN": 0.3}, {"member": "Sn"}, {"member": "Sb"}, {"member": "Hf", "note": "Its record lists doubts.", "PBEsol": 0.01, "r²SCAN": 0.03, "RPBE": 0.02}, {"member": "Ta"}, {"member": "W"}, {"member": "Re"}, {"member": "Os"}, {"member": "Ir"}, {"member": "Pt"}, {"member": "Au", "r²SCAN": 0.9}, {"member": "Bi", "r²SCAN": 0.5}]}]}